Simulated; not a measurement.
{"property": "energy of slip along a plane", "host": "InP", "host_structure": "zinc-blende", "slip": "slip by 1/2[1 -1 0] on (1 1 1), in the shuffle set", "condition": "+2% of biaxial strain", "series": ["The slip by 1/2[1 -1 0] on (1 1 1), in the shuffle set in zinc-blende InP, by biaxial strain"], "definition": "It's the generalised stacking-fault energy: the excess over the perfect crystal, for each unit of area, as the crystal above a plane slips on that below. Its highest value is the unstable fault energy, and isn't a dislocation's Peierls barrier. On the straight path the atoms and the cell relax only along the normal. Its second half mirrors its first. On the free path they also relax sideways, at right angles to the vector. No atom relaxes along the vector, and the plane keeps its smallest cell, so a lower route may exist. The strain lies in the fault's plane, and the crystal is free along the normal.", "method": "r²SCAN, with plane waves and PAW, in a leaning periodic cell of 14 atoms with no vacuum, and one slip plane in its 24 Å. The learned potential PET-MAD mapped 165 shifts, up to 1.5 Å to either side of the straight path, in the unstrained neutral crystal. Its lowest route gave the free path's starts. The plane waves faded out smoothly about a cutoff of 360 eV, with Gaussian smearing of 0.05 eV, and energies are taken to zero width. It was relaxed on 6×6×1 k-points, and its energy is on 11×11×1. The DFT code's search for lower electronic states ran on each final structure, and included magnetic ones. HSE06, PBEsol and LDA repeated the highest points as single points on r²SCAN's structures, at 300, 300 and 300 eV. The structures were scaled by 0.995 for PBEsol and 0.987 for LDA, which brings the pure host to that functional's own volume. HSE06 took the coarser mesh, and its energies add r²SCAN's change from that to the finer one. There is no spin–orbit coupling, and no vibration or temperature. Neighbours are listed out to 3.12 Å, or to 1.22 times the nearest one's distance if that is more.", "known_errors": "The energy of slip hasn't been checked against measurements. Cells half as long again moved six curves' tops by 0.3% on average. A search on a wider grid, with about four times the points, found no lower unbroken path for any of 20 curves drawn at random. The effect of strain or of carriers hasn't been checked against measurements.", "doubts": ["Some of these results are doubtful; see the notes after them."], "geometry_r2SCAN": {"vector_in_the_printed_cells_ang": [2.13, -3.69, 0.0], "its_length_ang": 4.26, "gap_between_the_atomic_planes_ang": 2.562}, "straight_path": {"highest_energy_mJ_per_m2": {"r2SCAN": 1065, "HSE06": 1113, "PBEsol": 948, "LDA": 984}, "agreement": "The methods agree on the sign. They span 165, or 16% of their mean size.", "its_share_of_the_vector": 0.5, "steepest_slope_r2SCAN_GPa": 8.41, "curve_r2SCAN": {"share_of_the_vector": [0.062, 0.125, 0.188, 0.25, 0.312, 0.375, 0.438, 0.5], "energy_mJ_per_m2": [22.0, 94.0, 215, 383, 590, 811, 993, 1065], "restoring_stress_GPa": [1.8, 3.62, 5.44, 7.14, 8.28, 7.99, 5.18, 0.0], "expansion_along_the_normal_ang": [0.0, -0.01, -0.02, -0.03, -0.03, -0.02, 0.0, 0.0], "gap_on_the_mesh_eV": [1.45, 1.4, 1.32, 1.2, 1.06, 0.94, 0.87, 0.82], "shortest_distance_across_the_plane_ang": ["In–P 2.57", "In–P 2.58", "In–P 2.61", "In–P 2.66", "In–P 2.73", "In–P 2.84", "In–P 2.99", "In–P 3.16"]}, "at_the_highest_point_r2SCAN": {"on_the_coarser_mesh_mJ_per_m2": 1067, "nearest_inequivalent_atoms": [{"element": "In", "height_ang": -4.63, "neighbours_ang": "1 P at 2.577, 3 P at 2.590", "bader_charge_e": 0.95}, {"element": "P", "height_ang": -2.05, "neighbours_ang": "1 In at 2.577, 3 In at 2.613", "bader_charge_e": -0.9}, {"element": "In", "height_ang": -1.17, "neighbours_ang": "3 P at 2.613, 2 P at 3.165", "bader_charge_e": 1.0}, {"element": "P", "height_ang": 1.17, "neighbours_ang": "3 In at 2.636, 2 In at 3.165", "bader_charge_e": -1.03}, {"element": "In", "height_ang": 2.12, "neighbours_ang": "1 P at 2.566, 3 P at 2.636", "bader_charge_e": 0.93}, {"element": "P", "height_ang": 4.68, "neighbours_ang": "1 In at 2.566, 3 In at 2.587", "bader_charge_e": -0.96}], "cell_ang": [[4.26, 0.0, 0.0], [2.13, 3.69, 0.0], [-1.065, -0.615, 23.608]], "atoms_ang": ["P 2.130 1.230 1.282", "In 4.260 2.460 2.087", "P 4.260 2.460 4.653", "In 0.000 0.000 5.464", "P 0.000 0.000 8.041", "In 2.130 1.230 8.924", "P 5.325 3.075 11.265", "In 1.065 0.615 12.212", "P 1.065 0.615 14.778", "In 3.195 1.845 15.578", "P 3.195 1.845 18.147", "In 5.325 3.075 18.952", "P 5.325 3.075 21.518", "In 1.065 0.615 22.323"]}}, "free_path": {"highest_energy_mJ_per_m2": {"r2SCAN": 950, "HSE06": 1004, "PBEsol": 840, "LDA": 872}, "agreement": "The methods agree on the sign. They span 164, or 18% of their mean size.", "its_share_of_the_vector": 0.5, "curve_r2SCAN": {"share_of_the_vector": [0.062, 0.125, 0.188, 0.25, 0.312, 0.375, 0.438, 0.5, 0.562, 0.625, 0.688, 0.75, 0.812, 0.875, 0.938], "energy_mJ_per_m2": [22.0, 93.1, 210, 368, 555, 745, 893, 950, 893, 745, 555, 368, 210, 93.1, 22.0], "restoring_stress_GPa": [1.79, 3.55, 5.2, 6.58, 7.3, 6.7, 4.13, 0.0, -4.13, -6.69, -7.3, -6.58, -5.2, -3.55, -1.79], "expansion_along_the_normal_ang": [0.0, -0.01, -0.03, -0.05, -0.07, -0.1, -0.11, -0.12, -0.12, -0.1, -0.07, -0.05, -0.03, -0.01, 0.0], "move_to_the_side_ang": [-0.01, -0.05, -0.12, -0.2, -0.3, -0.44, -0.56, -0.61, -0.56, -0.45, -0.3, -0.2, -0.12, -0.05, -0.01], "gap_on_the_mesh_eV": [1.45, 1.41, 1.33, 1.23, 1.13, 1.06, 0.88, 0.8, 0.88, 1.06, 1.13, 1.23, 1.33, 1.41, 1.45], "shortest_distance_across_the_plane_ang": ["In–P 2.57", "In–P 2.58", "In–P 2.61", "In–P 2.65", "In–P 2.72", "In–P 2.81", "In–P 2.95", "In–P 3.12", "In–P 2.95", "In–P 2.81", "In–P 2.72", "In–P 2.65", "In–P 2.61", "In–P 2.58", "In–P 2.57"]}, "at_the_highest_point_r2SCAN": {"on_the_coarser_mesh_mJ_per_m2": 953, "nearest_inequivalent_atoms": [{"element": "In", "height_ang": -4.55, "neighbours_ang": "1 P at 2.571, 2 P at 2.588, 1 P at 2.595", "bader_charge_e": 0.96}, {"element": "P", "height_ang": -1.98, "neighbours_ang": "1 In at 2.563, 1 In at 2.571, 2 In at 2.631", "bader_charge_e": -0.91}, {"element": "In", "height_ang": -1.11, "neighbours_ang": "1 P at 2.563, 2 P at 2.631, 2 P at 3.118", "bader_charge_e": 1.02}, {"element": "P", "height_ang": 1.11, "neighbours_ang": "1 In at 2.587, 2 In at 2.669, 2 In at 3.118", "bader_charge_e": -1.05}, {"element": "In", "height_ang": 2.08, "neighbours_ang": "1 P at 2.564, 1 P at 2.587, 2 P at 2.669", "bader_charge_e": 0.94}, {"element": "P", "height_ang": 4.64, "neighbours_ang": "1 In at 2.564, 3 In at 2.587", "bader_charge_e": -0.96}], "cell_ang": [[4.26, 0.0, 0.0], [2.13, 3.69, 0.0], [-1.597, -0.922, 23.483]], "atoms_ang": ["P 2.168 1.252 1.353", "In 4.298 2.481 2.160", "P 4.313 2.490 4.724", "In 0.057 0.033 5.536", "P -0.083 -0.048 8.103", "In 2.006 1.158 8.971", "P 4.795 2.769 11.199", "In 0.484 0.279 12.162", "P 0.576 0.332 14.723", "In 2.706 1.562 15.526", "P 2.703 1.561 18.092", "In 4.833 2.791 18.899", "P 4.832 2.790 21.464", "In 0.572 0.330 22.271"]}}, "perfect_crystal_r2SCAN": {"space_group": "F-43m (216)", "unstrained_cell_to_which_the_indices_refer": {"a_ang": 5.907, "b_ang": 5.907, "c_ang": 5.907, "alpha": 90.0, "beta": 90.0, "gamma": 90.0}, "bulk_modulus_at_fixed_shape_and_sites_GPa": 68, "unstrained_gap_eV": 1.03, "stress_xx_yy_zz_GPa_tension_positive": [2.7, 2.7, 0.0], "atoms": [{"element": "P", "neighbours_ang": "1 In at 2.562, 3 In at 2.590", "bader_charge_e": -0.97}, {"element": "In", "neighbours_ang": "1 P at 2.562, 3 P at 2.590", "bader_charge_e": 0.97}]}, "notes_on_the_results": {"doubts": ["In HSE06 the DFT code warned of gap_may_close. That is a numerical caution on a cell with little or no gap, and not a finding."]}, "run_times": ["r²SCAN relaxation of the perfect crystal, in the DFT code (2 atoms): 7 s on 8 vCPUs (AMD EPYC).", "a search of paths of slip on the learned potential PET-MAD (8 atoms): 21 s on 16 vCPUs (AMD EPYC).", "r²SCAN single points of the perfect crystal, in the DFT code (14 atoms): 36 s on 8 vCPUs (AMD EPYC).", "r²SCAN relaxations and single points along a slip, in the DFT code, 3 runs (14 atoms): 104 to 547 s each on 16 vCPUs (AMD EPYC, Intel Xeon).", "HSE06 single points on r²SCAN's structures, in the DFT code (14 atoms): 167 s on 16 vCPUs (Intel Xeon).", "PBEsol search for the perfect crystal's volume, in the DFT code (2 atoms): 4 s on 8 vCPUs (AMD EPYC).", "PBEsol single points on r²SCAN's structures, in the DFT code (14 atoms): 61 s on 16 vCPUs (Intel Xeon).", "LDA search for the perfect crystal's volume, in the DFT code (2 atoms): 4 s on 8 vCPUs (AMD EPYC).", "LDA single points on r²SCAN's structures, in the DFT code (14 atoms): 80 s on 16 vCPUs (Intel Xeon)."]}